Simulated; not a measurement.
{"property": "local vibrational modes of a defect", "host": "silicon", "formula": "Si", "defect": "Pt on a site of Si paired with an interstitial F", "symbol": "Pt_Si–F_i", "charge": "0", "space_group_of_the_host": "Fd-3m", "series": ["Local modes of an interstitial F paired with another defect, in silicon", "Local modes of Pt_Si–F_i in silicon, by charge", "Local modes of Pt_Si–F_i(0) across hosts"], "method": "Every value is calculated by DFT, and not measured, in the plane-wave PAW program VASP 6.6.1, and is in the meta-GGA r²SCAN unless it's under another method's name. The cell has 216 sites, on the lattice of r²SCAN in our DFT code, with one mean-value k-point, a cutoff of 500 eV and the PAW files F_GW_new, Pt_sv_GW and Si. Each run began with a rough one in PBEsol. The form and spin that it starts from were the lowest at this charge in HSE06, in a search of many sites, shapes and spins in our DFT code, on an earlier build, in which this charge is stable for some Fermi levels. That leaves out states whose carrier spreads into the host's bands. Such a search misses a lower form in about 4% of cases. r²SCAN relaxed that start, and moved the light atom (F#1) by ±0.02 Å along three axes. The other force constants began as the perfect supercell's in r²SCAN, with guessed springs for new bonds. Those that a local mode needs were then calculated, by further moves along it, until at least 95% of it lay along calculated moves. That analysis is by our own code. To compare methods, r²SCAN, the screened hybrid HSE06 and the GGAs PBEsol and RPBE were each set to relax the defect in a cell of 64 sites with one k-point, and to move it there along the highest of those modes, up to three (only the highest of a degenerate set), allowing for a small change in their shape. All keep that one lattice. Each method's own would change its values. There is no dispersion term, spin–orbit coupling, temperature or zero-point expansion of the lattice.", "lab_check": "For modes of heavier atoms, r²SCAN passed a check against 45 measured lines in semiconductors, with none in an oxide. It found no mode for one. Its harmonic values of the rest were 2.0% off on average and 9% at worst, and its changes between defects in one host were 8% off, with the right sign in 269 of the 270 that were over 3%. HSE06 was about 2% off, and PBEsol and RPBE 3 to 4% too low. Over both H and heavier atoms, 45 isotope shifts were 4.6% off. Most of the measured lines were read in abstracts, reviews and tables, and no mode in a gap of the host's bands was among them.", "known_error": "In four defects in silicon, a 2×2×2 k-mesh changed the local modes in this cell by at most 1.3%. But it changed the two of H beside Pt by 6% and 25%, and H beside Ag didn't converge on it, so a defect with a deep level and a soft bond can be much further off. Harder PAW files at 950 eV changed 115 defects' modes by 0.5% on average and 7% at most. Moving every atom changed three defects' by at most 0.2%. A mode near a band's edge can count as local in one cell and not in another, and one can be missed if it's weakly localised, above all in a gap, or if it lies mostly on a displaced neighbour. Under 1,000 cm⁻¹ HSE06's values, which come from its forces, are now and then rough. ", "definitions": "A local mode here lies outside the perfect crystal's phonon bands (over 1% above their top, or in a gap and 2.5% clear of them), and has at least 30% of its kinetic energy on the light atoms and their neighbours. The defect's other atoms may have modes of their own, which are given apart, and only where they were calculated and lie over 2% above the bands. The point group is that of the atoms within about 3 Å of the defect, to 0.05 Å. Modes that it makes degenerate are given as one, at their mean, since the cell's shape and its k-points can split them, and can lower the point group too. Wavenumbers are harmonic unless they're called anharmonic, and are for each element's commonest isotope. Whether a mode shows in infrared absorption or Raman scattering isn't calculated. A light atom's force constants and own wavenumbers are with every other atom held, along its three principal axes, and aren't lines of a spectrum. Its quartiles are those of the wavenumbers among which its kinetic energy along that axis is shared once all atoms move. Inside the host's bands these are rough, since they rest mostly on the perfect crystal's force constants, and are no sharp lines. A small v is a vacancy.", "notes": ["In the search this charge was stable over less than 0.15 eV of Fermi levels in HSE06, so it may not occur in equilibrium."], "structure_in_r²SCAN": {"shape": "One Pt lies on a 4-fold site of Si, with 4 Si at 2.25 to 2.35 Å. One F lies between the sites, with 2 Si at 1.72 to 1.84 Å. Those two atoms are 3.00 Å apart. Of the host's other atoms, these have drawn apart: Si–Si from 2.36 to 3.56 Å.", "point_group": "C1, but within 0.15 Å of Cs", "atoms_Å": {"F#1": "0.000 0.000 0.000", "Si#2": "0.901 -1.065 1.009", "Si#3": "-1.096 1.023 -1.075", "Pt#4": "0.626 2.042 -2.107"}, "largest_force_left_eV/Å": 0.007}, "electrons_in_r²SCAN": {"net_spin_μB": 1, "moments_in_the_atoms'_spheres_μB": {"Pt#4": 0.06}, "least_gap_within_one_spin_at_the_k_point_eV": 0.44, "energies_of_other_net_spins_above_it_unrelaxed_with_64_sites_and_one_k_point_eV": {"3 μB": 0.75}}, "top_of_the_host's_phonon_bands_in_r²SCAN": "519 cm⁻¹, from the force constants of a perfect cell of 216 sites.", "local_modes": [{"r²SCAN_wavenumber_cm⁻¹": 572, "degeneracy": 1, "lies": "10% above the host's phonon bands", "motion": "It mainly stretches Si#2–F#1.", "shares_of_its_kinetic_energy": {"F#1": 0.63, "Si#2": 0.32}, "moves_for_a_longest_of_1": {"F#1": "-0.55 0.60 -0.58", "Si#2": "0.28 -0.37 0.35", "Si#3": "0.01 0.06 -0.06"}, "changes_of_bonds_with_those_moves": {"F#1–Si#2": 1.58, "F#1–Si#3": -0.93}, "direction_of_F#1's_move": "2° from a ⟨111⟩ direction", "isotopes_in_r²SCAN": [{"change": "³⁰Si in place of ²⁸Si at Si#2", "wavenumber_cm⁻¹": 567, "shift_cm⁻¹": -5.9}], "by_method_with_64_sites_and_one_k_point_cm⁻¹": {"r²SCAN": 587, "HSE06": 583, "PBEsol": 557, "RPBE": 554}, "methods'_range_as_%_of_their_mean": 5.8}], "light_atoms_in_r²SCAN": [{"atom": "F#1", "neighbours_Å": {"Si#2": 1.722, "Si#3": 1.844}, "angle_between_them_°": 175, "principal_axes": [{"axis": "-0.56 0.59 -0.58", "force_constant_eV/Å²": 17.1, "own_wavenumber_cm⁻¹": 494, "quartiles_cm⁻¹": [360, 570, 570]}, {"axis": "0.83 0.46 -0.33", "force_constant_eV/Å²": 1.36, "own_wavenumber_cm⁻¹": 140, "quartiles_cm⁻¹": [80, 120, 160]}, {"axis": "-0.07 0.66 0.74", "force_constant_eV/Å²": 1.07, "own_wavenumber_cm⁻¹": 124, "quartiles_cm⁻¹": [60, 60, 150]}]}], "bonds_by_method_with_64_sites_and_one_k_point_Å": {"F#1–Si#2": {"r²SCAN": 1.719, "HSE06": 1.72, "PBEsol": 1.736, "RPBE": 1.739}}, "host_crystal": {"primitive_cell_Å": ["0.0000 2.7221 -2.7221", "-2.7221 -2.7221 0.0000", "0.0000 2.7221 2.7221"], "supercell_matrices": {"216 sites": [[-3, -6, -3], [-3, 0, 3], [-3, 0, -3]], "64 sites": [[-2, -4, -2], [-2, 0, 2], [-2, 0, -2]]}}, "run_times": ["r²SCAN relaxation, force constants and local modes, in VASP, in the main cell (217 atoms): 7,774 s on 32 vCPUs (AMD EPYC).", "r²SCAN relaxation and displacements, in VASP, in the small cell (65 atoms): 656 s on 16 vCPUs (AMD EPYC).", "HSE06 relaxation and displacements, in VASP, in the small cell (65 atoms): 802 s on 32 vCPUs (AMD EPYC).", "PBEsol relaxation and displacements, in VASP, in the small cell (65 atoms): 383 s on 16 vCPUs (AMD EPYC).", "RPBE relaxation and displacements, in VASP, in the small cell (65 atoms): 308 s on 16 vCPUs (AMD EPYC).", "r²SCAN single point at another spin, in VASP, in the small cell (65 atoms): 81 s on 16 vCPUs (Intel Xeon)."]}